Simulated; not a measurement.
{"material": "Pnma HfSi(210) on Pnma Sr₂Sn(100)", "family": "metals on semiconductors and insulators", "design": {"substrate": "Sr2Sn", "film": "HfSi", "fit": 1}, "method": "One abrupt interface between two stoichiometric slabs in vacuum, at 0 K, with the film strained to the substrate. Indices are on the axes of each space group's standard setting. Each crystal was relaxed beforehand in r²SCAN+rVV10 in VASP. The learned potential PET-MAD ranked its faces and endings, and with D3 chose the arrangement, and but for magnetic metals and some other magnets set the film's thinning and inner displacements and each slab's far face, which DFT holds as they are. r²SCAN+rVV10 in our DFT code (PAW, 480 eV, dipole correction) relaxed up to 6 Å on each side of the interface, and the same atoms of each slab alone, for up to three pairs of endings. The values are those of the pair with the highest work of separation less the cost of its two cuts, which is the potential's less what the bare slabs gain in DFT. Band edges are those of the unstrained bulk crystals in HSE06, plus any spin–orbit shift from r²SCAN in VASP, lined up by the atoms' potentials in each slab's middle, and followed to the interface along any field there.", "check_against_measurements": {"summary": "The barriers were compared with published measurements on 249 pairs, whatever face was measured and with a pair's two barriers related by its measured gap, and were 0.45 eV off for electrons and 0.53 for holes (root mean square), with the largest misses on wide gaps. Their differences between two substrates under one metal beat predicting none, though for electrons only narrowly without the gaps of over 5 eV, but those between two metals on one substrate didn't: they were 0.44 eV off against 0.38, though 70% of those measured at 0.2 eV or more had the right sign. The works were compared with those of 62 pairs, mostly from liquid drops on ceramics or glass and then raised by 28% (the median by which the solid metals' calculated surface energies exceed their liquids' measured surface tensions), and were 0.76 J/m² too high on average, most of all on nitrides, SiC and diamond, and their differences were worse than predicting none (1.04 against 0.54 J/m²). The dipole is unchecked. Where two metals' barriers were calculated to differ by 0.65 eV or more, the measured difference was typically a third of that, so a ranking of metals is the calculation's, and may not hold in real contacts. The 25 electron barriers that were calculated at 0.6 eV or less, with 1.5 eV or more for holes, were 0.5 eV too low on average. About a fifth of the library was added after this comparison: most of its magnets, ordered alloys and semimetals, every crystal of over 24 atoms, and those with Pr, Nd or a noble gas. Eleven electron barriers with those metals, seven of them Cr's, were then 0.77 eV off, or 0.43 without Cr on BN, which was 2.2 eV too low. Three more were stopped unfinished.", "properties": {"electron barrier": {"bar": "missed, with an error in a change of substrate of 0.63 eV, against a bar of 0.40 and 1.31 for predicting no change", "least_change_taken_as_resolved": "0.65 eV"}, "hole barrier": {"bar": "missed, with an error in a change of substrate of 0.80 eV, against a bar of 0.40 and 1.71 for predicting no change", "least_change_taken_as_resolved": "0.8 eV"}}, "failed": {"a barrier's change between two metals on one substrate": "an error of 0.44 eV, against a bar of 0.40 and 0.38 for predicting no change", "work of separation": "an error in a change of 1.04 J/m², against a bar of 0.45 and 0.54 for predicting no change"}}, "known_limit": "Against measurements of liquid metals on crystals with a gap, this method's works of separation did worse than predicting no change. They are those of ideal, clean faces, and can be many times the measured ones, above all on diamond, SiC and nitrides.", "warnings": ["Nothing tests how far the two crystals would react in time, or whether this interface could be grown. Other faces, endings or oxygen contents can give very different values."], "substrate": {"formula": "Sr2Sn", "space_group": "Pnma", "lattice_lengths_A": [8.388, 5.35, 10.078], "face": "(100)", "cells_in_the_ending": 1, "outer_planes_before_relaxing": "Sr, Sr at 1.1 Å, Sn₂ at 1.9 Å, Sr at 2.7 Å", "on_the_relaxed_bare_face": "each element's outermost atom lies at a depth of 0.0 Å for Sr and 1.3 Å for Sn", "hse06_gap_eV": 0.53, "r2scan_rvv10_gap_without_spin_orbit_coupling_eV": 0.47, "spin_orbit_coupling_included": true, "bare_ionisation_energy_eV": 2.36, "bare_electron_affinity_eV": 1.83}, "film": {"formula": "HfSi", "space_group": "Pnma", "lattice_lengths_A": [6.853, 3.761, 5.218], "face": "(210)", "cells_in_the_ending": 1, "outer_planes_before_relaxing": "Hf₂Si₂, Hf₂Si₂ at 0.8 Å, Hf₂Si₂ at 2.6 Å", "on_the_relaxed_bare_face": "each element's outermost atom lies at a depth of 0.0 Å for Si and 0.4 Å for Hf", "note": "The lattice lengths are the unstrained crystal's, and the bare levels the strained film's.", "bare_work_function_eV": 4.25}, "fit": "1 cell of HfSi(210) on 1 of Sr₂Sn(100), with [001] along [010], in 53.9 Å² and 76 atoms; the film is strained by +2.5% and −1.0% in the plane and −0.2% along its normal", "values": {"electron_barrier_eV": 0.37, "hole_barrier_eV": 0.16, "work_of_separation_J_per_m2": 1.17, "shortest_distance_across_A": 2.92, "interface_dipole_eV": 2.05}, "standard_errors": {}, "definitions": {"electron_barrier_eV": "The substrate's conduction edge less the Fermi level.", "hole_barrier_eV": "The Fermi level less the substrate's valence edge.", "work_of_separation_J_per_m2": "The energy to part the interface into two relaxed slabs, with the film still strained.", "shortest_distance_across_A": "The shortest distance between an atom of the substrate and one of the film.", "interface_dipole_eV": "How far joining raises the film's levels against the substrate's, from where a common vacuum level puts them."}, "search": ["the learned potential PET-MAD, with D3's dispersion, relaxed 32 placings, and has a work of separation of 1.31 J/m² for this one", "Sr₂Sn ends, before relaxing and in one cell of its face, in Sr, Sr at 1.1 Å, Sn₂ at 1.9 Å, Sr at 2.7 Å", "HfSi ends, before relaxing and in one cell of its face, in Hf₂Si₂, Hf₂Si₂ at 0.8 Å, Hf₂Si₂ at 2.6 Å"], "other_endings": [], "bonding": "shortest distance across 2.92 Å (Hf–Sr, the film's atom first); contacts within 1.17 times their covalent radii and 0.7 Å of both atoms' shortest: Hf–Sr 1.9 per nm² at 2.92 Å, Si–Sr 7.4 per nm² at 3.01–3.47 Å, Hf–Sn 3.7 per nm² at 3.27–3.38 Å", "structure": {"cell_A": [[5.35, 0.0, 0.0], [0.0, 10.078, 0.0], [0.0, 0.0, 50.4]], "symbols": "Sr Sr Sn Sn Sr Sr Sr Sr Sn Sn Sr Sr Sr Sr Sn Sn Sr Sr Sr Sr Sn Sn Sr Sr Sr Sr Sn Sn Sr Sr Sr Sr Sn Sn Sr Sr Si Si Hf Hf Hf Hf Si Si Si Si Hf Hf Hf Hf Si Si Si Si Hf Hf Hf Hf Si Si Si Si Hf Hf Hf Hf Si Si Si Si Hf Hf Hf Hf Si Si", "substrate_atoms": 36, "positions_from_the_learned_potential_A": [[1.34, 8.2, 6.85], [1.34, 4.12, 7.33], [4.02, 6.24, 8.12], [1.34, 1.13, 8.57], [4.02, 9.5, 9.29], [4.02, 3.24, 10.26], [1.35, 6.86, 10.72], [1.34, 0.74, 11.88], [4.01, 9.0, 12.66], [1.34, 3.96, 12.68], [4.01, 5.78, 13.46], [4.01, 1.82, 14.59], [1.34, 8.25, 14.94], [1.34, 4.3, 16.07], [4.01, 6.12, 16.85], [1.34, 1.08, 16.87], [4.01, 9.33, 17.65], [4.01, 3.21, 18.78], [1.34, 6.86, 19.14], [1.34, 0.74, 20.27], [4.01, 9.0, 21.05], [1.34, 3.96, 21.07], [4.01, 5.78, 21.84], [4.01, 1.82, 22.97], [1.34, 8.25, 23.33], [1.34, 4.3, 24.46], [4.01, 6.12, 25.24], [1.34, 1.08, 25.26], [4.02, 9.33, 26.13], [4.0, 3.13, 26.96], [1.3, 6.87, 27.52], [1.36, 0.53, 28.87], [4.1, 8.92, 29.48], [1.27, 3.89, 29.24], [3.92, 5.76, 30.03], [3.97, 2.15, 30.48], [3.84, 4.08, 43.55], [2.7, 9.12, 43.54], [2.57, 6.5, 43.12], [3.97, 1.46, 43.12], [1.26, 3.53, 42.68], [5.28, 8.57, 42.68], [5.3, 5.88, 42.84], [1.24, 0.84, 42.83], [3.92, 6.8, 40.88], [2.62, 1.76, 40.88], [2.58, 9.16, 40.75], [3.96, 4.12, 40.75], [1.29, 6.18, 40.26], [5.25, 1.14, 40.25], [5.34, 8.55, 40.05], [1.2, 3.51, 40.05], [3.86, 9.47, 38.38], [2.68, 4.43, 38.38], [2.59, 1.76, 38.21], [3.94, 6.8, 38.21], [1.27, 8.86, 37.72], [5.27, 3.82, 37.72], [5.35, 1.15, 37.55], [1.19, 6.19, 37.55], [3.88, 2.1, 35.94], [2.64, 7.13, 35.88], [2.6, 4.45, 35.66], [3.93, 9.5, 35.66], [1.28, 1.45, 35.19], [5.23, 6.5, 35.21], [5.34, 3.83, 35.01], [1.19, 8.86, 34.99], [3.88, 4.73, 33.11], [2.6, 9.79, 33.14], [2.62, 7.12, 33.24], [3.92, 2.05, 33.42], [1.29, 4.14, 32.63], [5.19, 9.18, 32.6], [0.06, 6.55, 32.52], [1.16, 1.49, 32.4]], "relaxed_positions_A": [[1.34, 8.2, 6.85], [1.34, 4.12, 7.33], [4.02, 6.24, 8.12], [1.34, 1.13, 8.57], [4.02, 9.5, 9.29], [4.02, 3.24, 10.26], [1.35, 6.86, 10.72], [1.34, 0.74, 11.88], [4.01, 9.0, 12.66], [1.34, 3.96, 12.68], [4.01, 5.78, 13.46], [4.01, 1.82, 14.59], [1.34, 8.25, 14.94], [1.34, 4.3, 16.07], [4.01, 6.12, 16.85], [1.34, 1.08, 16.87], [4.01, 9.33, 17.65], [4.01, 3.21, 18.78], [1.34, 6.86, 19.14], [1.34, 0.74, 20.27], [4.01, 9.0, 21.05], [1.34, 3.96, 21.07], [4.01, 5.78, 21.84], [4.01, 1.82, 22.97], [1.34, 8.25, 23.33], [1.34, 4.3, 24.46], [4.01, 6.12, 25.24], [1.34, 1.08, 25.26], [4.02, 9.32, 26.11], [4.01, 3.15, 26.98], [1.29, 6.85, 27.53], [1.38, 0.55, 28.81], [4.13, 8.95, 29.51], [1.27, 3.9, 29.29], [3.92, 5.78, 30.07], [3.97, 2.13, 30.52], [3.84, 4.02, 43.58], [2.7, 9.06, 43.58], [2.57, 6.43, 43.15], [3.97, 1.4, 43.15], [1.27, 3.47, 42.72], [5.28, 8.51, 42.72], [5.3, 5.82, 42.88], [1.24, 0.78, 42.87], [3.92, 6.74, 40.92], [2.62, 1.7, 40.92], [2.58, 9.1, 40.79], [3.96, 4.06, 40.79], [1.29, 6.12, 40.29], [5.25, 1.08, 40.29], [5.34, 8.49, 40.09], [1.2, 3.45, 40.08], [3.86, 9.41, 38.42], [2.68, 4.37, 38.42], [2.59, 1.7, 38.25], [3.94, 6.74, 38.25], [1.27, 8.8, 37.76], [5.27, 3.75, 37.76], [5.35, 1.09, 37.59], [1.19, 6.13, 37.59], [3.87, 2.07, 35.98], [2.65, 7.1, 35.91], [2.6, 4.43, 35.7], [3.93, 9.46, 35.71], [1.28, 1.45, 35.23], [5.24, 6.5, 35.25], [5.34, 3.83, 35.05], [1.19, 8.86, 35.01], [3.9, 4.76, 33.15], [2.6, 9.82, 33.15], [2.63, 7.15, 33.28], [3.9, 2.1, 33.44], [1.3, 4.15, 32.66], [5.19, 9.2, 32.59], [0.08, 6.57, 32.55], [1.14, 1.51, 32.43]], "largest_force_eV_per_A": 0.017}, "run_times": ["structure search with the learned potential PET-MAD and D3 (76 atoms): 181 s on 16 vCPUs (AMD EPYC).", "r²SCAN+rVV10 potentials and edges of a bulk crystal in our DFT code (12 atoms): 5 s on 16 vCPUs (AMD EPYC).", "HSE06 band edges of a bulk crystal in our DFT code (12 atoms): 15 s on 16 vCPUs (Intel Xeon).", "r²SCAN+rVV10 relaxation of a slab in our DFT code, 3 runs (36 to 76 atoms): 42 to 469 s each on 16 vCPUs (AMD EPYC, Intel Xeon).", "r²SCAN+rVV10 single point of a slab in our DFT code, 3 runs (36 to 76 atoms): 40 to 169 s each on 16 vCPUs (AMD EPYC, Intel Xeon)."]}